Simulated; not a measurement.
{"formula": "CeCu6O8Br", "space_group": "Fm-3m", "property": "Bader charges", "method": {"name": "r²SCAN, with Bader's analysis of the density", "program": "our DFT code", "known_error": "In our tests on over 100 crystals, our DFT code's and VASP's mean charges of an element differed by 0.01 e in the median, and by about 0.3 e at most, in perchlorates, where our DFT code's match a calculation with all the electrons."}, "notes": ["A Bader charge is not an oxidation state: in a salt it's usually smaller, and in an alloy it also counts how the atoms share the space.", "Our own script averages the atoms' charges, and gives any maximum of the density on a bond between two like atoms of a non-metal or metalloid to those atoms.", "Electrons between the atoms, as in an electride, count as an atom's unless the density has a maximum there.", "The remaining notes are on the crystal's structure and ground state.", "r²SCAN leaves the 4f electron of trivalent Ce at the Fermi level, which can make an insulator a metal. A partly filled 4f shell has several states in r²SCAN, and a calculation can end in one that is up to 0.1 eV per atom above the lowest.", "Without a U, r²SCAN can turn an insulating oxide or halide with moments into a metal.", "r²SCAN can give a metal moments that are too large, or that the real one lacks, and can choose the wrong order."], "structure": {"cell": {"a": 9.283}, "sites": [["Ce", "4a", 0, 0, 0], ["Cu", "24d", 0, 0.25, 0.25], ["O", "32f", 0.1448, 0.1448, 0.1448], ["Br", "4b", 0.5, 0.5, 0.5]], "relaxed_in": "r²SCAN", "starting_structure": "a guess, made by putting other elements into another crystal's structure, and relaxing or resizing it with learned potentials"}, "values": {"mean_charges_e": {"Ce": 2.4, "Cu": 1.17, "O": -1.09, "Br": -0.71}, "mean_basin_volumes_Å3": {"Ce": 14.3, "Cu": 10.6, "O": 11.2, "Br": 32.2}}, "ground_state": {"method": "r²SCAN", "program": "our DFT code", "energy_above_hull_meV_per_atom": 0, "magnetic_order": "ferrimagnetic"}, "run_times": {"this_property": ["Our DFT code, r²SCAN single point with Bader charges (16 atoms, 432 k-points, spin-polarised): 56 s on 16 vCPUs (Intel Xeon)."]}}